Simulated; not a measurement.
{"series": "Diffusion of Ar along the Σ11 (113)[1-10] symmetric tilt boundary of metals", "what_changes": "the host", "about": "These values are gathered from the members' own records, and the series may have further members that aren't given here. A pair of members is compared in the methods that have both. The methods disagree on it if two put it in opposite orders, each by more than any stated margin, and it's otherwise too close to tell if one is within that margin. Signs are counted likewise. A percentage is null where the mean size is within the margin. Agreement between methods doesn't show that they're right.", "quantities": [{"quantity": "activation energy in the easiest direction, in eV", "methods_and_checks": ["r²SCAN forms and saddles in the DFT code, from a learned potential's search, with the other methods as single points on those structures, scaled to their own lattices. They're at 0 K, with one defect in a small periodic cell. Each activation energy counts from the lowest state in its own cell, so a boundary that binds the mover can have a higher one than the crystal and still carry more. H, B, C, N and O were made to travel only as interstitials. This sort missed its lab check, of activation energies in metals. Differences between guests in one metal were off by 0.41 eV, or 148% of their measured size. Differences between metals' self-diffusion were off by 0.50 eV, or 54% of their measured size. Most guests' measurements are of the triple product, which includes segregation, and were compared with the route's top over the guest in the perfect crystal. The median of three of our higher-energy boundaries stood for a polycrystal. Each was taken in its easiest direction, though a real polycrystal needs the harder ones too."], "members": [{"member": "Cu (fcc)", "r²SCAN": 1.83, "PBEsol": 1.84, "RPBE": 1.66}, {"member": "Rh (fcc)", "r²SCAN": 2.48, "PBEsol": 2.49, "RPBE": 2.35}, {"member": "Ir (fcc)", "r²SCAN": 3.43, "PBEsol": 3.37, "RPBE": 3.19}], "agreement": {"margin": 0.05, "all methods": {"on_each_member's_sign": {"agree": 3, "disagree": 0}, "on_each_pair's_order": {"agree": 3, "disagree": 0}}, "PBEsol against r²SCAN": {"on_each_member's_sign": {"agree": 3, "disagree": 0}, "on_each_pair's_order": {"agree": 3, "disagree": 0}, "mean_difference": -0.0133, "mean_absolute_difference_as_percent_of_the_mean_size": 1.0, "mean_absolute_difference_in_changes_between_members_as_percent_of_their_mean_size": 4.4}, "RPBE against r²SCAN": {"on_each_member's_sign": {"agree": 3, "disagree": 0}, "on_each_pair's_order": {"agree": 3, "disagree": 0}, "mean_difference": -0.18, "mean_absolute_difference_as_percent_of_the_mean_size": 7.0, "mean_absolute_difference_in_changes_between_members_as_percent_of_their_mean_size": 6.9}}}, {"quantity": "segregation energy of the lowest state, in eV (negative where it's bound)", "methods_and_checks": ["r²SCAN forms and saddles in the DFT code, from a learned potential's search, with the other methods as single points on those structures, scaled to their own lattices. They're at 0 K, with one defect in a small periodic cell. Each activation energy counts from the lowest state in its own cell, so a boundary that binds the mover can have a higher one than the crystal and still carry more. H, B, C, N and O were made to travel only as interstitials. This sort missed its lab check, of activation energies in metals. Differences between guests in one metal were off by 0.41 eV, or 148% of their measured size. Differences between metals' self-diffusion were off by 0.50 eV, or 54% of their measured size. Most guests' measurements are of the triple product, which includes segregation, and were compared with the route's top over the guest in the perfect crystal. The median of three of our higher-energy boundaries stood for a polycrystal. Each was taken in its easiest direction, though a real polycrystal needs the harder ones too."], "members": [{"member": "Cu (fcc)", "r²SCAN": -1.22, "PBEsol": -1.05, "RPBE": -1.13}, {"member": "Rh (fcc)", "r²SCAN": -1.12, "PBEsol": -0.87, "RPBE": -1.06}, {"member": "Ir (fcc)", "r²SCAN": -1.95, "PBEsol": -1.69, "RPBE": -1.85}], "agreement": {"margin": 0.05, "all methods": {"on_each_member's_sign": {"agree": 3, "disagree": 0}, "on_each_pair's_order": {"agree": 3, "disagree": 0}}, "PBEsol against r²SCAN": {"on_each_member's_sign": {"agree": 3, "disagree": 0}, "on_each_pair's_order": {"agree": 3, "disagree": 0}, "mean_difference": 0.227, "mean_absolute_difference_as_percent_of_the_mean_size": 15.9, "mean_absolute_difference_in_changes_between_members_as_percent_of_their_mean_size": 10.8}, "RPBE against r²SCAN": {"on_each_member's_sign": {"agree": 3, "disagree": 0}, "on_each_pair's_order": {"agree": 3, "disagree": 0}, "mean_difference": 0.0833, "mean_absolute_difference_as_percent_of_the_mean_size": 5.8, "mean_absolute_difference_in_changes_between_members_as_percent_of_their_mean_size": 4.8}}}, {"quantity": "activation energy in the easiest direction less the perfect crystal's, in eV", "methods_and_checks": ["r²SCAN forms and saddles in the DFT code, from a learned potential's search, with the other methods as single points on those structures, scaled to their own lattices. They're at 0 K, with one defect in a small periodic cell. Each activation energy counts from the lowest state in its own cell, so a boundary that binds the mover can have a higher one than the crystal and still carry more. H, B, C, N and O were made to travel only as interstitials. This sort missed its lab check, of activation energies in metals. Differences between guests in one metal were off by 0.41 eV, or 148% of their measured size. Differences between metals' self-diffusion were off by 0.50 eV, or 54% of their measured size. Most guests' measurements are of the triple product, which includes segregation, and were compared with the route's top over the guest in the perfect crystal. The median of three of our higher-energy boundaries stood for a polycrystal. Each was taken in its easiest direction, though a real polycrystal needs the harder ones too."], "members": [{"member": "Cu (fcc)", "r²SCAN": 0.52, "PBEsol": 0.4, "RPBE": 0.51}, {"member": "Rh (fcc)", "r²SCAN": -0.24, "PBEsol": -0.62, "RPBE": -0.2}, {"member": "Ir (fcc)", "r²SCAN": 0.27, "PBEsol": -0.1, "RPBE": 0.24}], "agreement": {"margin": 0.05, "all methods": {"on_each_member's_sign": {"agree": 2, "disagree": 1}, "on_each_pair's_order": {"agree": 3, "disagree": 0}}, "PBEsol against r²SCAN": {"on_each_member's_sign": {"agree": 2, "disagree": 1}, "on_each_pair's_order": {"agree": 3, "disagree": 0}, "mean_difference": -0.29, "mean_absolute_difference_as_percent_of_the_mean_size": 84.5, "mean_absolute_difference_in_changes_between_members_as_percent_of_their_mean_size": 34.2}, "RPBE against r²SCAN": {"on_each_member's_sign": {"agree": 3, "disagree": 0}, "on_each_pair's_order": {"agree": 3, "disagree": 0}, "mean_difference": 0.0, "mean_absolute_difference_as_percent_of_the_mean_size": 7.8, "mean_absolute_difference_in_changes_between_members_as_percent_of_their_mean_size": 9.2}}}, {"quantity": "activation energy of that mover's dilute flux in the easiest direction less the perfect crystal's, in eV (with the segregation energy counted)", "methods_and_checks": ["r²SCAN forms and saddles in the DFT code, from a learned potential's search, with the other methods as single points on those structures, scaled to their own lattices. They're at 0 K, with one defect in a small periodic cell. Each activation energy counts from the lowest state in its own cell, so a boundary that binds the mover can have a higher one than the crystal and still carry more. H, B, C, N and O were made to travel only as interstitials. This sort missed its lab check, of activation energies in metals. Differences between guests in one metal were off by 0.41 eV, or 148% of their measured size. Differences between metals' self-diffusion were off by 0.50 eV, or 54% of their measured size. Most guests' measurements are of the triple product, which includes segregation, and were compared with the route's top over the guest in the perfect crystal. The median of three of our higher-energy boundaries stood for a polycrystal. Each was taken in its easiest direction, though a real polycrystal needs the harder ones too."], "members": [{"member": "Cu (fcc)", "r²SCAN": -0.7, "PBEsol": -0.65, "RPBE": -0.62}, {"member": "Rh (fcc)", "r²SCAN": -1.36, "PBEsol": -1.48, "RPBE": -1.26}, {"member": "Ir (fcc)", "r²SCAN": -1.68, "PBEsol": -1.79, "RPBE": -1.61}], "agreement": {"margin": 0.05, "all methods": {"on_each_member's_sign": {"agree": 3, "disagree": 0}, "on_each_pair's_order": {"agree": 3, "disagree": 0}}, "PBEsol against r²SCAN": {"on_each_member's_sign": {"agree": 3, "disagree": 0}, "on_each_pair's_order": {"agree": 3, "disagree": 0}, "mean_difference": -0.06, "mean_absolute_difference_as_percent_of_the_mean_size": 7.5, "mean_absolute_difference_in_changes_between_members_as_percent_of_their_mean_size": 17.3}, "RPBE against r²SCAN": {"on_each_member's_sign": {"agree": 3, "disagree": 0}, "on_each_pair's_order": {"agree": 3, "disagree": 0}, "mean_difference": 0.0833, "mean_absolute_difference_as_percent_of_the_mean_size": 6.7, "mean_absolute_difference_in_changes_between_members_as_percent_of_their_mean_size": 3.1}}}]}